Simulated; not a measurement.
{"title": "Ordered monolayers of R–SO₃H (R = butyl) on bare NiAl(110)", "method": "Plane-wave PAW DFT in VASP 6.6.1, at 0 K with no vibrations. rev-vdW-DF2 relaxed the structures, and r²SCAN+rVV10, optB88-vdW and BEEF-vdW are single points on those. The three vdW-DFs use VASP's recommended PAW datasets at 500 eV, and r²SCAN+rVV10 harder ones at 600 eV. The single points have real-space projectors, a dipole correction and on a metal a finer mesh of k-points than the relaxations. Smearing is Gaussian, of 0.15 eV on a metal and otherwise 0.03, and energies are extrapolated to none. At each density, rigid molecules with extended chains were packed from random starts, the learned potential PET-MAD-S with D3 relaxed and varied the best of those, and DFT relaxed the lowest few. The free molecule is the lowest of up to four conformers, with its chain extended.", "known_errors": "This kind of calculation missed our marks against measured monolayers, each of which was compared at its measured density, or else at the one with the lowest energy per molecule. For 33 layers the change of work function was off by 0.5 to 0.6 eV (69 to 87%, by the functional), mostly too negative, which is about as poor as guessing one value. Only 8 of those were measured from a clean face, and there rev-vdW-DF2 was off by 0.4 eV (56%). The tilts of 22 were off by 23° (109%), mostly too large. The thicknesses of 13 were off by 18%, and the densities of 18 by 19%, both mostly too small. The energies are unchecked. A second, harder search of 55 random layers found a packing over 0.1 eV lower for 3 of them, by up to 0.3 eV (16%). It moved their changes of work function, which depend strongly on the packing, by about 0.14 eV (12%) on average, and by up to 1.6 eV. Finer k-points moved 16 layers' energies by at most 0.02 eV (0.3% on average). The layer is a perfect crystal with at most three molecules in its cell, on a flat face. So small a cell can space the heads unevenly, which overstates a layer's crowding. A real layer has disordered chains, domains and pinholes, and may rebuild the face, as thiolates do on Cu, Ag and Au by binding adatoms. The search started from the stated form of the head, with acidic protons free to move, so another form may be lower. No barrier to forming the layer, or to its falling apart, was calculated. The energies leave out the entropy that a gas loses on binding, and any solvent, so they don't by themselves say which density forms. ", "face": {"name": "bare NiAl(110)", "made": "The slab was cut from the bulk crystal, with 4 atomic layers. The lowest 2 are held at the bulk's places. It keeps the lattice constants of r²SCAN+rVV10, and was relaxed again in each layer's own cell."}, "molecule": {"formula": "C₄H₁₀O₃S", "smiles": "OS(=O)(=O)CCCC", "R": "butyl"}, "equation": "R–SO₃H → RSO₃* + ½ H₂", "notation": "* marks what is on the face, and a negative energy is downhill from the clean face and the gas. A tilt is from the face's normal, and the thickness runs from the clean face's highest atom to each molecule's highest, both other than H, and is averaged over the cell's molecules. The change of work function is that of the vacuum level over the face, against that under the slab.", "layers": [{"molecules_per_nm²": 4.33, "area_per_molecule_Å²": 23.1, "molecules_in_the_cell": 1, "k_points": "9×9", "energy_of_the_equation_per_molecule_eV": {"rev-vdW-DF2": -2.08, "r²SCAN+rVV10": -2.1, "optB88-vdW": -2.4, "BEEF-vdW": -1.87}, "energy_per_area_in_rev-vdW-DF2_eV_per_nm²": -9.0, "change_of_work_function_eV": {"rev-vdW-DF2": -1.4, "r²SCAN+rVV10": -1.48, "optB88-vdW": -1.37, "BEEF-vdW": -1.31}, "work_function_of_the_clean_slab_eV": {"rev-vdW-DF2": 4.97, "r²SCAN+rVV10": 4.9, "optB88-vdW": 4.91, "BEEF-vdW": 4.93}, "tilt_of_each_tail_degrees": [33], "thickness_Å": 7.4, "gauche_bonds_within_the_cell's_tails": 0, "each_molecule's_bonds_to_the_face_Å": ["O–Al 1.92, O–Al 1.93"], "packings_relaxed_with_the_potential": 69, "DFT's_other_packings_above_it_eV_per_molecule": [0.08, 0.08]}, {"molecules_per_nm²": 3.46, "area_per_molecule_Å²": 28.9, "molecules_in_the_cell": 2, "k_points": "4×8", "energy_of_the_equation_per_molecule_eV": {"rev-vdW-DF2": -2.13, "r²SCAN+rVV10": -2.15, "optB88-vdW": -2.43, "BEEF-vdW": -1.92}, "energy_per_area_in_rev-vdW-DF2_eV_per_nm²": -7.4, "change_of_work_function_eV": {"rev-vdW-DF2": -0.72, "r²SCAN+rVV10": -0.79, "optB88-vdW": -0.71, "BEEF-vdW": -0.64}, "work_function_of_the_clean_slab_eV": {"rev-vdW-DF2": 4.91, "r²SCAN+rVV10": 4.88, "optB88-vdW": 4.89, "BEEF-vdW": 4.91}, "tilt_of_each_tail_degrees": [54, 33], "thickness_Å": 6.5, "gauche_bonds_within_the_cell's_tails": 0, "each_molecule's_bonds_to_the_face_Å": ["O–Al 1.90, O–Al 1.94", "O–Al 1.90, O–Al 1.92"], "packings_relaxed_with_the_potential": 80, "DFT's_other_packings_above_it_eV_per_molecule": [0.3]}], "between_the_densities": {"molecules_per_nm²_with_the_lowest_energy_per_molecule": {"rev-vdW-DF2": 3.46, "r²SCAN+rVV10": 3.46, "optB88-vdW": 3.46, "BEEF-vdW": 3.46}, "one_density_is_within_0.05_eV_of_the_lowest_in_every_method": true, "energy_of_each_added_molecule_eV": {"from 3.46 to 4.33 per nm²": {"rev-vdW-DF2": -1.9, "r²SCAN+rVV10": -1.9, "optB88-vdW": -2.3, "BEEF-vdW": -1.7}}, "note": "An added molecule's energy is a small difference between two layers, which magnifies their errors several times."}, "structure_of_one_layer": {"molecules_per_nm²": 4.33, "cell_Å": [[-2.857, 4.041, 0.0], [-2.857, -4.041, 0.0], [0.0, 0.0, 36.0]], "atoms_Å": ["Ni -2.86 2.02 1.00 held", "Al -4.29 0.00 1.00 held", "Ni 0.00 0.00 3.02 held", "Al -1.43 -2.02 3.02 held", "Ni -2.86 -2.02 5.04", "Al -1.43 0.00 5.02", "Ni -2.87 -0.01 6.90", "Al -1.42 2.03 7.39", "Ni -2.86 -2.02 1.00 held", "Al -1.43 0.00 1.00 held", "Ni -2.86 0.00 3.02 held", "Al -1.43 2.02 3.02 held", "Ni -2.86 2.02 5.12", "Al -4.29 0.00 5.01", "Ni 0.01 0.02 6.89", "Al -1.44 -2.00 7.37", "O -4.10 2.04 9.28", "S -2.88 1.82 10.13", "O -1.63 1.99 9.30", "O -2.91 0.56 10.85", "C -2.89 3.16 11.30", "C -1.94 2.89 12.47", "C -1.93 4.05 13.46", "C -0.88 3.85 14.55", "H -3.94 3.25 11.62", "H -2.62 4.06 10.73", "H -2.23 1.96 12.98", "H -0.92 2.74 12.07", "H -2.93 4.15 13.92", "H -1.73 4.99 12.92", "H -1.05 2.91 15.11", "H -0.88 4.68 15.28", "H 0.13 3.79 14.11"]}, "run_times": ["rev-vdW-DF2 relaxation of a molecule in VASP, with the learned potential PET-MAD-S choosing the steps, 3 runs (18 atoms): 219 to 421 s each on 32 vCPUs (AMD EPYC, Intel Xeon).", "single points of a molecule in VASP, in rev-vdW-DF2, optB88-vdW, BEEF-vdW (18 atoms): 311 s on 32 vCPUs (AMD EPYC).", "single points of a molecule in VASP, in r²SCAN+rVV10 (18 atoms): 372 s on 32 vCPUs (AMD EPYC).", "rev-vdW-DF2 relaxation of a molecule in VASP, with the learned potential PET-MAD-S choosing the steps (2 atoms): 160 s on 8 vCPUs (AMD EPYC).", "single points of a molecule in VASP, in rev-vdW-DF2, optB88-vdW, BEEF-vdW (2 atoms): 206 s on 8 vCPUs (AMD EPYC).", "single points of a molecule in VASP, in r²SCAN+rVV10 (2 atoms): 183 s on 8 vCPUs (AMD EPYC).", "search over packings with the learned potential PET-MAD-S and D3 (33 atoms): 112 s on 16 vCPUs (Intel Xeon).", "rev-vdW-DF2 relaxation in VASP, with the learned potential PET-MAD-S choosing the steps, 8 runs (16 to 40 atoms): 466 to 2,402 s each on 16 vCPUs (AMD EPYC, Intel Xeon).", "single points in VASP, in rev-vdW-DF2, optB88-vdW, BEEF-vdW, 3 runs (16 to 40 atoms): 1,271 to 2,320 s each on 16 vCPUs (AMD EPYC).", "single points in VASP, in r²SCAN+rVV10, 4 runs (16 to 74 atoms): 2,210 to 6,883 s each on 32 vCPUs (AMD EPYC, Intel Xeon).", "single points in VASP, in rev-vdW-DF2, with spin (33 atoms): 753 s on 16 vCPUs (AMD EPYC).", "search over packings with the learned potential PET-MAD-S and D3 (74 atoms): 373 s on 32 vCPUs (Intel Xeon).", "rev-vdW-DF2 relaxation in VASP, with the learned potential PET-MAD-S choosing the steps, 3 runs (74 atoms): 1,156 to 2,781 s each on 32 vCPUs (AMD EPYC, Intel Xeon).", "single points in VASP, in rev-vdW-DF2, optB88-vdW, BEEF-vdW (74 atoms): 2,021 s on 32 vCPUs (AMD EPYC).", "single points in VASP, in rev-vdW-DF2, with spin (74 atoms): 837 s on 32 vCPUs (AMD EPYC)."]}